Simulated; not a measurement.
{"series": "Local modes of C_O in α-quartz SiO₂, by charge", "what_changes": "the charge", "about": "These values are gathered from the members' own records, and the series may have further members that aren't given here. A pair of members is compared in the methods that have both. The methods disagree on it if two put it in opposite orders, each by more than any stated margin, and it's otherwise too close to tell if one is within that margin. Signs are counted likewise. A percentage is null where the mean size is within the margin. Agreement between methods doesn't show that they're right.", "quantities": [{"quantity": "the harmonic wavenumber of the highest local vibrational mode of the defect's light atoms and their neighbours, in cm⁻¹", "methods_and_checks": ["Plane-wave PAW DFT in VASP, by finite displacements, in cells of 64 to 224 sites. Each method relaxes the defect itself, on one fixed lattice. A mode counts as local only outside the host's phonon bands, so a defect with none may still vibrate faster than one whose mode lies in a gap between them. Another method's value is for the mode that is highest in r²SCAN, though it may not be that method's own highest. It's r²SCAN's value times their ratio, which may be from a smaller cell or fewer k-points. A small v is a vacancy. For modes of heavier atoms, r²SCAN passed a check against 45 measured lines in semiconductors, with none in an oxide. It found no mode for one. Its harmonic values of the rest were 2.0% off on average and 9% at worst, and its changes between defects in one host were 8% off, with the right sign in 269 of the 270 that were over 3%. HSE06 was about 2% off, and PBEsol and RPBE 3 to 4% too low."], "members": [{"member": "-2", "note": "In r²SCAN it lies in the gap between the host's phonon bands, from 861 to 1062 cm⁻¹. The light atom with the largest share is C (49%), which is nearest to Si at 1.75 Å and Si at 1.76 Å.", "r²SCAN": 1013.0, "HSE06": 1024.0, "PBEsol": 995.0}, {"member": "-1", "note": "In r²SCAN no such mode was found."}, {"member": "0", "note": "In r²SCAN no such mode was found."}, {"member": "+2", "note": "In r²SCAN it lies 21% above the host's phonon bands. The light atom with the largest share is C (58%), which is nearest to O at 1.27 Å and Si at 1.94 Å.", "r²SCAN": 1480.0, "HSE06": 1551.0, "PBEsol": 1478.0, "RPBE": 1440.0}], "agreement": {"margin": 10.0, "all methods": {"on_each_member's_sign": {"agree": 2, "disagree": 0}, "on_each_pair's_order": {"agree": 1, "disagree": 0}}, "HSE06 against r²SCAN": {"on_each_member's_sign": {"agree": 2, "disagree": 0}, "on_each_pair's_order": {"agree": 1, "disagree": 0}, "mean_difference": 41.0, "mean_absolute_difference_as_percent_of_the_mean_size": 3.3, "mean_absolute_difference_in_changes_between_members_as_percent_of_their_mean_size": 12.8}, "PBEsol against r²SCAN": {"on_each_member's_sign": {"agree": 2, "disagree": 0}, "on_each_pair's_order": {"agree": 1, "disagree": 0}, "mean_difference": -10.0, "mean_absolute_difference_as_percent_of_the_mean_size": 0.8, "mean_absolute_difference_in_changes_between_members_as_percent_of_their_mean_size": 3.4}}}]}